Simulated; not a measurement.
{"material": "P4₁2₁2 TeO₂(101) on P4₂/mnm MgSb₂O₆(100)", "family": "junctions of semiconductors and insulators", "design": {"substrate": "MgSb2O6", "film": "TeO2", "fit": 1}, "method": "One abrupt interface between two stoichiometric slabs in vacuum, at 0 K, with the film strained to the substrate. Indices are on the axes of each space group's standard setting. Each crystal was relaxed beforehand in r²SCAN+rVV10 in VASP. The learned potential PET-MAD ranked its faces and endings, and with D3 chose the arrangement, and but for magnetic metals and some other magnets set the film's thinning and inner displacements and each slab's far face, which DFT holds as they are. r²SCAN+rVV10 in our DFT code (PAW, 480 eV, dipole correction) relaxed up to 6 Å on each side of the interface, and the same atoms of each slab alone, for up to three pairs of endings. The values are those of the pair with the highest work of separation less the cost of its two cuts, which is the potential's less what the bare slabs gain in DFT. Band edges are those of the unstrained bulk crystals in HSE06, plus any spin–orbit shift from r²SCAN in VASP, lined up by the atoms' potentials in each slab's middle, and followed to the interface along any field there.", "check_against_measurements": {"summary": "The valence offsets were compared with published measurements on 103 pairs, whatever face was measured, and the conduction offsets on 40, many of them derived from measured gaps. They were 0.91 and 0.93 eV off (root mean square). Half of the valence offsets were within 0.38 eV, but 19 missed by over 1 eV, and the worst by 3.9 eV. Sorted afterwards, those with a face that is said to be made neutral by a partly filled plane, or with a warning of a field, did no better than predicting no change, and those with a gap of over 6 eV were about 1.2 eV off. The work and the dipole are unchecked. About a fifth of the library was added after this comparison: most of its magnets, ordered alloys and semimetals, every crystal of over 24 atoms, and those with Pr, Nd or a noble gas.", "properties": {"valence offset": {"bar": "missed, with a mean error in a change of 0.92 eV, against a bar of 0.35 and 1.76 for predicting no change", "least_change_taken_as_resolved": "0.95 eV"}, "conduction offset": {"bar": "missed, with a mean error in a change of 0.70 eV, against a bar of 0.35 and 1.42 for predicting no change", "least_change_taken_as_resolved": "0.95 eV"}}}, "warnings": ["Nothing tests how far the two crystals would react in time, or whether this interface could be grown. Other faces, endings or oxygen contents can give very different values."], "caution": "Some of these results are doubtful; see the notes after them.", "substrate": {"formula": "MgSb2O6", "space_group": "P4_2/mnm", "lattice_lengths_A": [4.65, 4.65, 9.254], "face": "(100)", "cells_in_the_ending": 1, "outer_planes_before_relaxing": "O₃, MgSb₂ at 0.9 Å, O₃ at 1.8 Å, O₃ at 2.3 Å", "on_the_relaxed_bare_face": "each element's outermost atom lies at a depth of 0.0 Å for O, 1.0 Å for Mg and 1.1 Å for Sb", "hse06_gap_eV": 3.27, "r2scan_rvv10_gap_without_spin_orbit_coupling_eV": 2.16, "spin_orbit_coupling_included": true, "bare_ionisation_energy_eV": 9.53, "bare_electron_affinity_eV": 6.26}, "film": {"formula": "TeO2", "space_group": "P4_12_12", "lattice_lengths_A": [4.776, 4.776, 7.6], "face": "(101)", "cells_in_the_ending": 1, "outer_planes_before_relaxing": "TeO₂, TeO at 0.9 Å, O at 1.2 Å, TeO at 1.7 Å", "on_the_relaxed_bare_face": "each element's outermost atom lies at a depth of 0.0 Å for O and 0.1 Å for Te", "note": "The lattice lengths are the unstrained crystal's, and the bare levels the strained film's.", "hse06_gap_eV": 4.13, "r2scan_rvv10_gap_without_spin_orbit_coupling_eV": 3.46, "spin_orbit_coupling_included": true, "bare_ionisation_energy_eV": 7.12, "bare_electron_affinity_eV": 3.0}, "fit": "1 cell of TeO₂(101) on 1 of MgSb₂O₆(100), with [010] along [010], in 43.0 Å² and 132 atoms; the film is strained by +3.1% and −2.6% in the plane and +0.6% along its normal", "values": {"valence_offset_eV": 1.78, "conduction_offset_eV": 2.63, "work_of_separation_J_per_m2": 0.8, "shortest_distance_across_A": 1.97, "interface_dipole_eV": -0.63, "alignment": "staggered (type II), with the lower conduction edge in MgSb₂O₆ and the higher valence edge in TeO₂"}, "standard_errors": {}, "definitions": {"valence_offset_eV": "The film's valence edge less the substrate's.", "conduction_offset_eV": "The film's conduction edge less the substrate's.", "work_of_separation_J_per_m2": "The energy to part the interface into two relaxed slabs, with the film still strained.", "shortest_distance_across_A": "The shortest distance between an atom of the substrate and one of the film.", "interface_dipole_eV": "How far joining raises the film's levels against the substrate's, from where a common vacuum level puts them."}, "search": ["the learned potential PET-MAD, with D3's dispersion, relaxed 32 placings, and has a work of separation of 0.89 J/m² for this one", "MgSb₂O₆ ends, before relaxing and in one cell of its face, in O₃, MgSb₂ at 0.9 Å, O₃ at 1.8 Å, O₃ at 2.3 Å", "TeO₂ ends, before relaxing and in one cell of its face, in TeO₂, TeO at 0.9 Å, O at 1.2 Å, TeO at 1.7 Å", "TeO₂ is chiral, and the search may have laid it in either hand"], "other_endings": [], "bonding": "shortest distance across 1.97 Å (O–Sb, the film's atom first); contacts within 1.17 times their covalent radii and 0.7 Å of both atoms' shortest: O–Sb 2.3 per nm² at 1.97 Å, Te–O 4.6 per nm² at 2.33–2.38 Å", "structure": {"cell_A": [[4.65, 0.0, 0.0], [0.0, 9.254, 0.0], [0.0, 0.0, 53.76]], "symbols": "O O O Mg Sb Sb O O O O O O Mg Sb Sb O O O O O O Mg Sb Sb O O O O O O Mg Sb Sb O O O O O O Mg Sb Sb O O O O O O Mg Sb Sb O O O O O O Mg Sb Sb O O O O O O Mg Sb Sb O O O Te O O O Te O O Te O O O Te Te O O O Te O O Te O O O Te Te O O O Te O O Te O O O Te Te O O O Te O O Te O O O Te Te O O O Te O O Te O O O Te", "substrate_atoms": 72, "positions_from_the_learned_potential_A": [[2.92, 6.29, 7.35], [2.92, 2.96, 7.35], [3.15, 9.25, 7.48], [2.37, 4.63, 8.32], [2.41, 1.56, 8.45], [2.41, 7.7, 8.45], [1.31, 9.25, 9.18], [1.27, 3.02, 9.29], [1.27, 6.24, 9.29], [3.68, 7.7, 9.93], [3.68, 1.56, 9.93], [3.7, 4.63, 9.9], [0.02, 0.0, 10.81], [4.64, 6.17, 10.78], [4.64, 3.08, 10.78], [0.89, 4.63, 11.66], [0.94, 1.59, 11.69], [0.94, 7.67, 11.69], [3.26, 6.21, 12.21], [3.26, 3.04, 12.21], [3.22, 0.0, 12.25], [2.33, 4.63, 13.13], [2.33, 1.55, 13.13], [2.33, 7.7, 13.13], [1.44, 0.0, 14.01], [1.4, 3.04, 14.05], [1.4, 6.21, 14.05], [3.73, 7.67, 14.53], [3.73, 1.59, 14.53], [3.76, 4.63, 14.56], [0.0, 0.0, 15.45], [0.0, 6.18, 15.45], [0.0, 3.08, 15.45], [0.89, 4.63, 16.34], [0.92, 1.59, 16.37], [0.92, 7.67, 16.37], [3.25, 6.21, 16.85], [3.25, 3.04, 16.85], [3.21, 0.0, 16.89], [2.33, 4.63, 17.78], [2.33, 1.55, 17.78], [2.33, 7.7, 17.78], [1.44, 0.0, 18.66], [1.4, 3.04, 18.7], [1.4, 6.21, 18.7], [3.73, 7.67, 19.18], [3.73, 1.59, 19.18], [3.76, 4.63, 19.21], [0.0, 0.0, 20.1], [0.0, 6.18, 20.1], [0.0, 3.08, 20.1], [0.88, 4.63, 21.0], [0.92, 1.59, 21.06], [0.92, 7.68, 21.03], [3.28, 6.23, 21.55], [3.25, 3.04, 21.55], [3.23, 0.04, 21.59], [2.31, 4.61, 22.41], [2.3, 1.58, 22.49], [2.34, 7.74, 22.39], [1.42, 9.23, 23.33], [1.35, 3.05, 23.43], [1.41, 6.22, 23.29], [3.6, 7.65, 23.95], [3.65, 1.57, 23.94], [3.7, 4.63, 23.89], [0.07, 0.01, 24.78], [0.05, 6.13, 24.62], [4.61, 3.07, 24.9], [0.79, 4.71, 25.73], [0.72, 1.58, 25.88], [0.6, 7.53, 25.83], [4.54, 8.62, 46.33], [0.67, 1.47, 46.27], [3.62, 6.92, 46.41], [4.21, 4.25, 45.88], [2.64, 5.27, 45.6], [3.23, 0.2, 45.23], [0.95, 7.92, 44.84], [0.25, 2.54, 44.8], [1.85, 3.57, 44.63], [1.42, 1.23, 43.54], [2.96, 5.94, 43.84], [2.17, 8.77, 43.57], [4.48, 5.54, 42.4], [0.6, 8.28, 42.24], [3.93, 3.75, 42.23], [3.5, 1.06, 41.72], [2.37, 2.54, 41.38], [3.36, 6.5, 41.23], [1.03, 5.01, 40.71], [0.04, 8.97, 40.56], [1.14, 1.23, 40.25], [1.6, 7.83, 39.73], [2.92, 3.18, 39.69], [2.15, 6.01, 39.55], [4.47, 2.89, 38.32], [0.59, 5.71, 38.18], [3.94, 1.06, 38.13], [3.47, 7.67, 37.63], [2.37, 9.18, 37.32], [3.36, 3.88, 37.16], [1.03, 2.4, 36.64], [0.04, 6.35, 36.49], [1.14, 7.86, 36.19], [1.6, 5.21, 35.66], [2.92, 0.56, 35.62], [2.15, 3.39, 35.49], [4.47, 0.27, 34.25], [0.59, 3.09, 34.11], [3.94, 7.7, 34.07], [3.47, 5.05, 33.57], [2.37, 6.56, 33.25], [3.36, 1.26, 33.09], [1.03, 9.03, 32.57], [0.05, 3.71, 32.38], [1.15, 5.23, 32.1], [1.58, 2.56, 31.56], [2.95, 7.18, 31.57], [2.11, 0.75, 31.35], [4.42, 6.68, 30.17], [0.66, 0.44, 29.97], [3.77, 4.95, 30.02], [0.11, 3.05, 28.44], [3.02, 3.67, 28.05], [3.15, 7.6, 29.05], [0.78, 6.36, 28.3], [0.62, 1.06, 28.09], [2.35, 1.91, 28.53], [2.07, 9.02, 27.26], [3.12, 3.24, 26.19], [2.19, 7.15, 27.37]], "relaxed_positions_A": [[2.92, 6.29, 7.35], [2.92, 2.96, 7.35], [3.15, 9.25, 7.48], [2.37, 4.63, 8.32], [2.41, 1.56, 8.45], [2.41, 7.7, 8.45], [1.31, 9.25, 9.18], [1.27, 3.02, 9.29], [1.27, 6.24, 9.29], [3.68, 7.7, 9.93], [3.68, 1.56, 9.93], [3.7, 4.63, 9.9], [0.02, 0.0, 10.81], [4.64, 6.17, 10.78], [4.64, 3.08, 10.78], [0.89, 4.63, 11.66], [0.94, 1.59, 11.69], [0.94, 7.67, 11.69], [3.26, 6.21, 12.21], [3.26, 3.04, 12.21], [3.22, 0.0, 12.25], [2.33, 4.63, 13.13], [2.33, 1.55, 13.13], [2.33, 7.7, 13.13], [1.44, 0.0, 14.01], [1.4, 3.04, 14.05], [1.4, 6.21, 14.05], [3.73, 7.67, 14.53], [3.73, 1.59, 14.53], [3.76, 4.63, 14.56], [0.0, 0.0, 15.45], [0.0, 6.18, 15.45], [0.0, 3.08, 15.45], [0.89, 4.63, 16.34], [0.92, 1.59, 16.37], [0.92, 7.67, 16.37], [3.25, 6.21, 16.85], [3.25, 3.04, 16.85], [3.21, 0.0, 16.89], [2.33, 4.63, 17.78], [2.33, 1.55, 17.78], [2.33, 7.7, 17.78], [1.44, 0.0, 18.66], [1.4, 3.04, 18.7], [1.4, 6.21, 18.7], [3.73, 7.67, 19.18], [3.73, 1.59, 19.18], [3.76, 4.63, 19.21], [0.0, 0.0, 20.1], [0.0, 6.18, 20.1], [0.0, 3.08, 20.1], [0.89, 4.63, 20.98], [0.93, 1.6, 21.03], [0.93, 7.68, 21.0], [3.28, 6.23, 21.52], [3.25, 3.04, 21.52], [3.22, 0.04, 21.57], [2.32, 4.61, 22.41], [2.3, 1.58, 22.49], [2.34, 7.74, 22.39], [1.4, 9.23, 23.3], [1.33, 3.05, 23.38], [1.39, 6.23, 23.25], [3.61, 7.65, 23.91], [3.65, 1.59, 23.92], [3.71, 4.63, 23.88], [0.07, 0.01, 24.79], [0.06, 6.14, 24.62], [4.63, 3.07, 24.9], [0.85, 4.71, 25.67], [0.76, 1.59, 25.82], [0.61, 7.53, 25.8], [4.54, 8.56, 46.32], [0.67, 1.41, 46.27], [3.62, 6.86, 46.4], [4.21, 4.19, 45.87], [2.65, 5.21, 45.59], [3.23, 0.14, 45.23], [0.95, 7.86, 44.84], [0.25, 2.48, 44.79], [1.85, 3.5, 44.62], [1.42, 1.16, 43.53], [2.96, 5.88, 43.83], [2.17, 8.71, 43.56], [4.48, 5.48, 42.4], [0.6, 8.22, 42.23], [3.93, 3.69, 42.22], [3.51, 1.0, 41.71], [2.37, 2.48, 41.38], [3.36, 6.44, 41.22], [1.03, 4.95, 40.7], [0.04, 8.91, 40.55], [1.14, 1.17, 40.24], [1.6, 7.77, 39.72], [2.92, 3.11, 39.68], [2.15, 5.95, 39.54], [4.47, 2.83, 38.31], [0.59, 5.65, 38.17], [3.94, 1.0, 38.12], [3.47, 7.61, 37.62], [2.37, 9.12, 37.31], [3.36, 3.82, 37.15], [1.03, 2.33, 36.63], [0.04, 6.29, 36.48], [1.14, 7.8, 36.18], [1.6, 5.15, 35.65], [2.92, 0.49, 35.62], [2.15, 3.33, 35.48], [4.47, 0.21, 34.24], [0.59, 3.03, 34.1], [3.94, 7.63, 34.06], [3.47, 4.99, 33.56], [2.37, 6.5, 33.24], [3.36, 1.2, 33.08], [1.03, 8.97, 32.56], [0.05, 3.65, 32.39], [1.14, 5.16, 32.07], [1.58, 2.49, 31.56], [2.95, 7.1, 31.55], [2.14, 0.7, 31.39], [4.43, 6.65, 30.2], [0.67, 0.39, 29.95], [3.75, 4.95, 29.95], [0.11, 3.01, 28.47], [3.03, 3.65, 28.08], [3.21, 7.61, 29.05], [0.83, 6.36, 28.31], [0.65, 1.02, 28.13], [2.38, 1.88, 28.51], [2.07, 9.0, 27.26], [3.17, 3.27, 26.2], [2.25, 7.15, 27.41]], "largest_force_eV_per_A": 0.079}, "notes_on_the_results": {"warnings": ["The joined cell has rearranged, moving an atom of O in TeO₂ by 1.8 Å, and another search could end elsewhere."]}, "run_times": ["structure search with the learned potential PET-MAD and D3 (132 atoms): 482 s on 16 vCPUs (AMD EPYC).", "r²SCAN+rVV10 potentials and edges of a bulk crystal in our DFT code, 2 runs (12 to 18 atoms): 5 to 7 s each on 16 vCPUs (AMD EPYC).", "HSE06 band edges of a bulk crystal in our DFT code, 2 runs (12 to 18 atoms): 8 to 10 s each on 16 vCPUs (AMD EPYC).", "r²SCAN+rVV10 relaxation of a slab in our DFT code, 3 runs (60 to 132 atoms): 45 to 428 s each on 16 vCPUs (AMD EPYC, Intel Xeon).", "r²SCAN+rVV10 single point of a slab in our DFT code, 3 runs (60 to 132 atoms): 30 to 107 s each on 16 vCPUs (AMD EPYC)."]}